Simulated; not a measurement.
{"property": "local vibrational modes of a defect", "host": "4H-SiC", "formula": "SiC", "defect": "O on a site of C paired with an interstitial H", "symbol": "O_C–H_i", "charge": "-1", "space_group_of_the_host": "P6_3mc", "series": ["Local modes of an interstitial H paired with another defect, in 4H-SiC", "Local modes of O_C–H_i in 4H-SiC, by charge", "Local modes of O_C–H_i(-1) across hosts"], "method": "Every value is calculated by DFT, and not measured, in the plane-wave PAW program VASP 6.6.1, and is in the meta-GGA r²SCAN unless it's under another method's name. The cell has 96 sites, on the lattice of r²SCAN in our DFT code, with one mean-value k-point, a cutoff of 500 eV and the PAW files C_GW_new, H_GW, O_GW_new and Si. Its charge has a uniform background, and its forces no correction for that. Each run began with a rough one in PBEsol, from neutral atoms, whose mismatch in charge can set off a BRMIX warning there. The form and spin that it starts from were the lowest at this charge in HSE06, in a search of many sites, shapes and spins in our DFT code, on an earlier build, in which this charge is stable for some Fermi levels. That leaves out states whose carrier spreads into the host's bands. Such a search misses a lower form in about 4% of cases. r²SCAN relaxed that start, and moved each light atom (H#1 and O#2) by ±0.02 Å along three axes. The other force constants began as the perfect supercell's in r²SCAN, with guessed springs for new bonds. Those that a local mode needs were then calculated, by further moves along it, until at least 95% of it lay along calculated moves. That analysis is by our own code. To compare methods, the screened hybrid HSE06 and the GGAs PBEsol and RPBE were each set to relax the defect in that cell, and to move it there along the highest of those modes, up to three (only the highest of a degenerate set), allowing for a small change in their shape. All keep that one lattice. Each method's own would change its values. There is no dispersion term, spin–orbit coupling, temperature or zero-point expansion of the lattice.", "lab_check": "For modes of H, r²SCAN passed a check against 43 measured lines, mostly stretches, in Si, Ge, III–V and II–VI compounds and oxides. Taking the anharmonic fundamental where one is given, it was 3.3% off on average and 12% at worst, and its changes between defects in one host were 15% off, with the right sign in all 61 that were over 3%. Ten of those stretches have only a harmonic value, which was 5% too high on average. With the same anharmonic shifts, HSE06 was about 4% off (mostly too high), PBEsol 6% (mostly too low) and RPBE 3%. For modes of heavier atoms, r²SCAN passed a check against 45 measured lines in semiconductors, with none in an oxide. It found no mode for one. Its harmonic values of the rest were 2.0% off on average and 9% at worst, and its changes between defects in one host were 8% off, with the right sign in 269 of the 270 that were over 3%. HSE06 was about 2% off, and PBEsol and RPBE 3 to 4% too low. Over both H and heavier atoms, 45 isotope shifts were 4.6% off. Most of the measured lines were read in abstracts, reviews and tables, and no mode in a gap of the host's bands was among them.", "known_error": "In 95 defects in oxides, nitrides and other crystals with wide gaps, a cell of about twice this size changed local modes by 0.5% on average and 2.6% at most, but for one that relaxed otherwise. A 2×2×2 k-mesh changed those of about 120 defects by 0.2% on average and 3% at most. Harder PAW files at 950 eV changed 115 defects' modes by 0.5% on average and 7% at most. Moving every atom changed three defects' by at most 0.2%. A mode near a band's edge can count as local in one cell and not in another, and one can be missed if it's weakly localised, above all in a gap, or if it lies mostly on a displaced neighbour. Under 1,000 cm⁻¹ HSE06's values, which come from its forces, are now and then rough. ", "definitions": "A local mode here lies outside the perfect crystal's phonon bands (over 1% above their top, or in a gap and 2.5% clear of them), and has at least 30% of its kinetic energy on the light atoms and their neighbours. The defect's other atoms may have modes of their own, which are given apart, and only where they were calculated and lie over 2% above the bands. The point group is that of the atoms within about 3 Å of the defect, to 0.05 Å. Modes that it makes degenerate are given as one, at their mean, since the cell's shape and its k-points can split them, and can lower the point group too. Wavenumbers are harmonic unless they're called anharmonic, and are for each element's commonest isotope. Whether a mode shows in infrared absorption or Raman scattering isn't calculated. A light atom's force constants and own wavenumbers are with every other atom held, along its three principal axes, and aren't lines of a spectrum. Its quartiles are those of the wavenumbers among which its kinetic energy along that axis is shared once all atoms move. Inside the host's bands these are rough, since they rest mostly on the perfect crystal's force constants, and are no sharp lines. A small v is a vacancy.", "notes": ["In the search this charge was not stable in r²SCAN, so it may not occur in equilibrium."], "structure_in_r²SCAN": {"shape": "One H lies between the sites, with 2 Si at 1.62 to 1.64 Å. One O lies 0.81 Å from a 4-fold site of C, with 2 Si at 1.63 to 1.69 Å and 1 H at 2.12 Å. Those two atoms are 2.13 Å apart.", "point_group": "C1", "atoms_Å": {"H#1": "0.000 0.000 0.000", "O#2": "0.553 1.236 -1.638", "Si#3": "-1.449 0.639 -0.320", "Si#4": "0.109 1.356 -3.196", "Si#5": "1.502 0.421 -0.495"}, "largest_force_left_eV/Å": 0.007}, "electrons_in_r²SCAN": {"net_spin_μB": 0, "least_gap_within_one_spin_at_the_k_point_eV": 1.8, "energies_of_other_net_spins_above_it_unrelaxed_eV": {"2 μB": 1.82}}, "top_of_the_host's_phonon_bands_in_r²SCAN": "956 cm⁻¹, from the force constants of a perfect cell of 160 sites. Those lack the long-range field of the longest longitudinal optical waves, which may lie higher, or in a gap. Without that field a gap among the optical bands can also close, and a mode in it then isn't listed.", "local_modes": [{"r²SCAN_wavenumber_cm⁻¹": 1893, "degeneracy": 1, "lies": "98% above the host's phonon bands", "shares_of_its_kinetic_energy": {"H#1": 0.98}, "moves_for_a_longest_of_1": {"H#1": "-1.00 -0.04 0.07"}, "changes_of_bonds_with_those_moves": {"H#1–Si#3": -0.87, "H#1–Si#5": 0.95}, "direction_of_H#1's_move": "86° from the c axis", "isotopes_in_r²SCAN": [{"change": "D in place of H at H#1", "wavenumber_cm⁻¹": 1358, "shift_cm⁻¹": -535.6, "ratio_of_H's_to_D's": 1.394}], "by_method_cm⁻¹": {"r²SCAN": 1893, "HSE06": 1877, "PBEsol": 1801, "RPBE": 1826}, "methods'_range_as_%_of_their_mean": 5.0}, {"r²SCAN_wavenumber_cm⁻¹": 1364, "degeneracy": 1, "lies": "43% above the host's phonon bands", "motion": "H#1 moves across its bonds to Si#3 and Si#5: a bend, or wag.", "shares_of_its_kinetic_energy": {"H#1": 0.93, "O#2": 0.04}, "moves_for_a_longest_of_1": {"H#1": "0.09 -0.31 0.95", "O#2": "0.00 0.02 -0.04"}, "changes_of_bonds_with_those_moves": {"H#1–Si#3": 0.4, "H#1–Si#5": 0.3}, "direction_of_H#1's_move": "19° from the c axis", "isotopes_in_r²SCAN": [{"change": "D in place of H at H#1", "no_value": "It then mixes with other modes, or no longer counts as local."}, {"change": "¹⁸O in place of ¹⁶O at O#2", "wavenumber_cm⁻¹": 1362, "shift_cm⁻¹": -2.6}], "by_method_cm⁻¹": {"r²SCAN": 1364, "HSE06": 1347, "PBEsol": 1287, "RPBE": 1316}, "methods'_range_as_%_of_their_mean": 5.8}, {"r²SCAN_wavenumber_cm⁻¹": 1221, "degeneracy": 1, "lies": "28% above the host's phonon bands", "motion": "H#1 moves across its bonds to Si#3 and Si#5: a bend, or wag.", "shares_of_its_kinetic_energy": {"H#1": 0.89}, "moves_for_a_longest_of_1": {"H#1": "0.02 -0.94 -0.33"}, "changes_of_bonds_with_those_moves": {"H#1–Si#3": 0.34, "H#1–Si#5": 0.13}, "direction_of_H#1's_move": "71° from the c axis", "isotopes_in_r²SCAN": [{"change": "D in place of H at H#1", "no_value": "It then mixes with other modes, or no longer counts as local."}], "by_method_cm⁻¹": {"r²SCAN": 1221, "HSE06": 1234, "PBEsol": 1188, "RPBE": 1199}, "methods'_range_as_%_of_their_mean": 3.8}, {"r²SCAN_wavenumber_cm⁻¹": 990, "degeneracy": 1, "lies": "4% above the host's phonon bands, but so near them that the longest longitudinal optical waves, which the cell lacks, may reach it", "motion": "O#2 moves to and fro between Si#4 and Si#5, lengthening one distance as it shortens the other: an asymmetric stretch.", "shares_of_its_kinetic_energy": {"O#2": 0.58, "Si#4": 0.12, "Si#5": 0.04, "H#1": 0.03}, "moves_for_a_longest_of_1": {"H#1": "-0.15 -0.60 0.55", "O#2": "0.34 -0.24 0.91", "Si#3": "-0.04 0.03 -0.02", "Si#4": "-0.14 0.03 -0.32", "Si#5": "-0.08 0.11 -0.15"}, "changes_of_bonds_with_those_moves": {"H#1–Si#3": 0.26, "H#1–Si#5": 0.46, "O#2–Si#4": 1.33, "O#2–Si#5": -1.12}, "direction_of_O#2's_move": "25° from the c axis", "isotopes_in_r²SCAN": [{"change": "D in place of H at H#1", "no_value": "It then mixes with other modes, or no longer counts as local."}, {"change": "¹⁸O in place of ¹⁶O at O#2", "no_value": "It then mixes with other modes, or no longer counts as local."}, {"change": "³⁰Si in place of ²⁸Si at Si#4", "wavenumber_cm⁻¹": 986, "shift_cm⁻¹": -3.9}]}], "light_atoms_in_r²SCAN": [{"atom": "H#1", "neighbours_Å": {"Si#3": 1.615, "Si#5": 1.637}, "angle_between_them_°": 131, "principal_axes": [{"axis": "-1.00 -0.04 0.07", "force_constant_eV/Å²": 13.0, "own_wavenumber_cm⁻¹": 1874, "quartiles_cm⁻¹": [1890, 1890, 1890]}, {"axis": "-0.08 0.28 -0.96", "force_constant_eV/Å²": 6.59, "own_wavenumber_cm⁻¹": 1334, "quartiles_cm⁻¹": [1360, 1360, 1360]}, {"axis": "-0.02 0.96 0.28", "force_constant_eV/Å²": 5.15, "own_wavenumber_cm⁻¹": 1179, "quartiles_cm⁻¹": [1220, 1220, 1220]}], "harmonic_zero_point_energy_saved_by_D_meV": 79}, {"atom": "O#2", "neighbours_Å": {"Si#4": 1.625, "Si#5": 1.694}, "angle_between_them_°": 147, "principal_axes": [{"axis": "-0.31 0.27 -0.91", "force_constant_eV/Å²": 46.4, "own_wavenumber_cm⁻¹": 888, "quartiles_cm⁻¹": [780, 990, 990]}, {"axis": "0.92 -0.14 -0.36", "force_constant_eV/Å²": 7.59, "own_wavenumber_cm⁻¹": 359, "quartiles_cm⁻¹": [230, 300, 370]}, {"axis": "0.23 0.95 0.20", "force_constant_eV/Å²": 6.0, "own_wavenumber_cm⁻¹": 319, "quartiles_cm⁻¹": [180, 210, 350]}]}], "bonds_by_method_Å": {"mean from H#1 to Si#3 and Si#5": {"r²SCAN": 1.626, "HSE06": 1.635, "PBEsol": 1.657, "RPBE": 1.645}, "O#2–Si#4": {"r²SCAN": 1.625, "HSE06": 1.625, "PBEsol": 1.648, "RPBE": 1.65}}, "host_crystal": {"primitive_cell_Å": ["3.0779 0.0000 0.0000", "-1.5390 2.6655 0.0000", "0.0000 0.0000 10.0772"], "supercell_matrices": {"96 sites": [[4, 2, 0], [-2, 2, 0], [1, 2, 1]]}}, "run_times": ["r²SCAN relaxation, force constants and local modes, in VASP, in the small cell (97 atoms): 2,287 s on 16 vCPUs (Intel Xeon).", "HSE06 relaxation and displacements, in VASP, in the small cell (97 atoms): 1,451 s on 32 vCPUs (AMD EPYC).", "PBEsol relaxation and displacements, in VASP, in the small cell (97 atoms): 442 s on 16 vCPUs (Intel Xeon).", "RPBE relaxation and displacements, in VASP, in the small cell (97 atoms): 306 s on 16 vCPUs (AMD EPYC).", "r²SCAN single point at another spin, in VASP, in the small cell (97 atoms): 95 s on 16 vCPUs (AMD EPYC)."]}